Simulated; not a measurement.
{"series": "180° walls in monolayers of SnS's type, with Ge and X above, Sn and X below", "what_changes": "the element X", "about": "These values are gathered from the members' own records, and the series may have further members that aren't given here. A pair of members is compared in the methods that have both. The methods disagree on it if two put it in opposite orders, each by more than any stated margin, and it's otherwise too close to tell if one is within that margin. Signs are counted likewise. A percentage is null where the mean size is within the margin. Agreement between methods doesn't show that they're right.", "quantities": [{"quantity": "the lower wall's energy in the wider stripes, in meV/Å", "methods_and_checks": ["Plane-wave PAW DFT in VASP, for free-standing layers with static nuclei, each in its method's own structure. Each layer's type of structure is assumed, and it may never have been made in that form. These walls weren't checked against measurements."], "members": [{"member": "SnGeSe₂ (Ge and Se above, Sn and Se below)", "note": "Its own record lists a doubt.", "r²SCAN+rVV10": 106.54, "PBEsol": 29.81, "LDA": 28.48}, {"member": "SnGeS₂ (Ge and S above, Sn and S below)", "r²SCAN+rVV10": 119.13, "PBEsol": 44.82, "LDA": 42.31}, {"member": "SnGeTe₂ (Ge and Te above, Sn and Te below)", "note": "Its own record lists a doubt.", "r²SCAN+rVV10": 63.45, "PBEsol": 20.07}]}]}